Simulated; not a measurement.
{"material": "R-3m RbLaS₂(0001) on I-42d SiO₂(101)", "family": "junctions of semiconductors and insulators", "design": {"substrate": "SiO2 I-42d", "film": "RbLaS2", "fit": 1}, "method": "One abrupt interface between two stoichiometric slabs in vacuum, at 0 K, with the film strained to the substrate. Indices are on the axes of each space group's standard setting. Each crystal was relaxed beforehand in r²SCAN+rVV10 in VASP. The learned potential PET-MAD ranked its faces and endings, and with D3 chose the arrangement, and but for magnetic metals and some other magnets set the film's thinning and inner displacements and each slab's far face, which DFT holds as they are. r²SCAN+rVV10 in our DFT code (PAW, 480 eV, dipole correction) relaxed up to 6 Å on each side of the interface, and the same atoms of each slab alone, for up to three pairs of endings. The values are those of the pair with the highest work of separation less the cost of its two cuts, which is the potential's less what the bare slabs gain in DFT. That pair's bare substrate is then looked up in a table, made once beforehand, of the slabs that this library's calculations relaxed for the same cut of that face. The lowest in the same cell and on the same k-mesh is taken, unless one on another mesh, or in a smaller cell that tiles this one, is clearly lower. Any with more paired anions is passed over. The table's slab is run as it stands, in this cell and on this k-mesh, and here it's 0.64 J/m² lower than the search's own. So the work of separation, the substrate's bare levels and the dipole are that slab's. The bare film is the search's own, and may not be its lowest. The film is then joined to that slab again, as it is wherever under 0.5 J/m² of work is left. On that build the new cell ends 0.22 J/m² below the first, so it's reported, and its positions from the learned potential are that placing's. The single points of both bare slabs are then that build's too, as are the bulk runs that line the slabs up. HSE06's edges are from an earlier build, and keep the places that they have there against the middle of r²SCAN+rVV10's gap. Band edges are those of the unstrained bulk crystals in HSE06, plus any spin–orbit shift, lined up by the atoms' potentials in each slab's middle, and followed to the interface along any field there. The spin–orbit shifts of RbLaS₂ are from r²SCAN in VASP.", "check_against_measurements": {"summary": "The valence offsets were compared with published measurements on 103 pairs, whatever face was measured, and the conduction offsets on 40, many of them derived from measured gaps. They were 0.91 and 0.93 eV off (root mean square). Half of the valence offsets were within 0.38 eV, but 19 missed by over 1 eV, and the worst by 3.9 eV. Sorted afterwards, those with a face that is said to be made neutral by a partly filled plane, or with a warning of a field, did no better than predicting no change, and those with a gap of over 6 eV were about 1.2 eV off. The work and the dipole are unchecked. About a fifth of the library was added after this comparison: most of its magnets, ordered alloys and semimetals, every crystal of over 24 atoms, and those with Pr, Nd or a noble gas.", "properties": {"valence offset": {"bar": "missed, with a mean error in a change of 0.92 eV, against a bar of 0.35 and 1.76 for predicting no change", "least_change_taken_as_resolved": "0.95 eV"}, "conduction offset": {"bar": "missed, with a mean error in a change of 0.70 eV, against a bar of 0.35 and 1.42 for predicting no change", "least_change_taken_as_resolved": "0.95 eV"}}}, "known_limit": "Our DFT code often warns that a k-mesh, which is shifted off Γ, lacks the crystal's symmetry. For 107 bulk crystals with that warning, the HSE06 gaps were within 0.1 eV of VASP's. Its effect on the slabs is untested.", "warnings": ["Nothing tests how far the two crystals would react in time, or whether this interface could be grown. Other faces, endings or oxygen contents can give very different values."], "caution": "Some of these results are doubtful; see the notes after them.", "substrate": {"formula": "SiO2", "space_group": "I-42d", "lattice_lengths_A": [4.886, 4.886, 7.298], "face": "(101)", "cells_in_the_ending": 2, "outer_planes_before_relaxing": "O, O at 0.4 Å, Si₂O at 0.9 Å, O₂ at 2.5 Å", "on_the_relaxed_bare_face": "each element's outermost atom lies at a depth of 0.0 Å for O and 1.2 Å for Si", "hse06_gap_eV": 7.83, "r2scan_rvv10_gap_without_spin_orbit_coupling_eV": 6.54, "spin_orbit_coupling_included": false, "bare_ionisation_energy_eV": 9.57, "bare_electron_affinity_eV": 1.74}, "film": {"formula": "RbLaS2", "space_group": "R-3m", "lattice_lengths_A": [4.295, 4.295, 22.82], "face": "(0001)", "cells_in_the_ending": 2, "outer_planes_before_relaxing": "Rb, S₂ at 2.3 Å", "on_the_relaxed_bare_face": "each element's outermost atom lies at a depth of 0.0 Å for Rb, 1.9 Å for S and 3.4 Å for La", "note": "The lattice lengths are the unstrained crystal's, and the bare levels the strained film's.", "hse06_gap_eV": 3.43, "r2scan_rvv10_gap_without_spin_orbit_coupling_eV": 2.92, "spin_orbit_coupling_included": true, "bare_ionisation_energy_eV": 2.84, "bare_electron_affinity_eV": -0.59}, "fit": "8 cells of RbLaS₂(0001) on 6 of SiO₂(101), with [1-210] along [10-1], in 128.7 Å² and 276 atoms; the film is strained by +2.2% and −1.5% in the plane and −0.3% along its normal", "values": {"valence_offset_eV": 6.54, "conduction_offset_eV": 2.14, "work_of_separation_J_per_m2": 0.09, "shortest_distance_across_A": 3.12, "interface_dipole_eV": -0.18, "alignment": "staggered (type II), with the lower conduction edge in SiO₂ and the higher valence edge in RbLaS₂"}, "standard_errors": {}, "definitions": {"valence_offset_eV": "The film's valence edge less the substrate's.", "conduction_offset_eV": "The film's conduction edge less the substrate's.", "work_of_separation_J_per_m2": "The energy to part the interface into two relaxed slabs, with the film still strained.", "shortest_distance_across_A": "The shortest distance between an atom of the substrate and one of the film.", "interface_dipole_eV": "How far joining raises the film's levels against the substrate's, from where a common vacuum level puts them."}, "search": ["the learned potential PET-MAD, with D3's dispersion, relaxed 64 placings of 2 pairs of endings, and has a work of separation of 0.74 J/m² for the first joined cell, against its own bare slabs", "SiO₂(101) is made neutral by a partly filled outer plane, and ends, before relaxing and in 2 cells of its face, in O, O at 0.4 Å, Si₂O at 0.9 Å, O₂ at 2.5 Å", "RbLaS₂(0001) is made neutral by a partly filled outer plane, and ends, before relaxing and in 2 cells of its face, in Rb, S₂ at 2.3 Å"], "other_endings": ["with SiO₂ ending in O, Si₂O₂ at 1.6 Å, O₂ at 2.0 Å, Si₂O₂ at 2.5 Å, the search's own cells rank 0.28 J/m² behind in the same DFT, and that pair was taken no further"], "bonding": "shortest distance across 3.12 Å (Rb–O, the film's atom first); contacts within 1.17 times their covalent radii and 0.7 Å of both atoms' shortest: Rb–O 2.3 per nm² at 3.12–3.26 Å, Rb–Si 1.6 per nm² at 3.73–3.85 Å", "structure": {"cell_A": [[0.0, 8.782, 0.0], [-14.657, 0.0, 0.0], [0.0, 0.0, 60.48]], "symbols": "O O O Si Si O O Si Si O O O O O O Si Si O O Si Si O O O O O O Si Si O O Si Si O O O O O O Si Si O O Si Si O O O O O O Si Si O O Si Si O O O O O O Si Si O O Si Si O O O O O O Si Si O O Si Si O O O O O O Si Si O O Si Si O O O O O O Si Si O O Si Si O O O O O O Si Si O O Si Si O O O O O O Si Si O O Si Si O O O O O O Si Si O O Si Si O O O O O O Si Si O O Si Si O O O O O O Si Si O O Si Si O O O O O O Si Si O O Si Si O O O Rb S S La La S S Rb Rb S S La La S S Rb Rb S S La La S S Rb Rb S S La La S S Rb Rb S S La La S S Rb Rb S S La La S S Rb Rb S S La La S S Rb Rb S S La La S S Rb Rb S S La La S S Rb Rb S S La La S S Rb Rb S S La La S S Rb Rb S S La La S S Rb", "substrate_atoms": 180, "positions_from_the_learned_potential_A": [[-6.3, 1.86, 7.73], [-8.24, 0.35, 9.04], [-5.91, 0.23, 9.92], [-6.86, 1.29, 9.02], [-4.39, 8.67, 10.11], [-7.19, 2.36, 10.28], [-9.21, 7.13, 10.62], [-9.93, 6.5, 11.95], [-7.55, 2.09, 11.79], [-6.27, 5.45, 11.8], [-8.85, 0.89, 11.72], [-7.99, 3.45, 12.52], [-5.64, 7.8, 12.73], [-8.73, 5.88, 12.81], [-6.38, 1.5, 12.74], [-7.43, 4.96, 12.84], [-5.13, 0.53, 12.93], [-6.8, 5.1, 14.32], [-9.24, 0.71, 14.32], [-9.77, 0.63, 15.84], [-7.33, 5.02, 15.84], [-6.11, 8.36, 15.91], [-8.55, 3.97, 15.91], [-7.86, 6.46, 16.35], [-5.41, 2.07, 16.35], [-8.55, 0.16, 16.79], [-6.11, 4.56, 16.79], [-7.33, 7.9, 16.86], [-4.89, 3.5, 16.86], [-6.8, 7.82, 18.38], [-9.24, 3.43, 18.38], [-9.77, 3.35, 19.9], [-7.33, 7.74, 19.9], [-6.11, 2.3, 19.97], [-8.55, 6.69, 19.97], [-7.86, 0.39, 20.41], [-5.41, 4.78, 20.41], [-8.55, 2.88, 20.85], [-6.11, 7.27, 20.85], [-7.33, 1.83, 20.92], [-4.89, 6.22, 20.92], [-6.8, 1.75, 22.44], [-9.24, 6.14, 22.44], [-9.01, 6.15, 24.04], [-7.14, 1.72, 24.0], [-5.06, 5.12, 24.84], [-8.69, 1.29, 24.17], [-6.74, 3.17, 24.57], [-4.36, 7.59, 24.7], [-7.49, 5.72, 24.3], [-6.26, 0.61, 24.75], [-6.58, 4.68, 25.11], [-4.71, 0.31, 25.09], [-6.94, 4.66, 26.73], [-9.4, 0.56, 26.7], [-9.6, 2.07, 27.29], [-7.57, 3.26, 27.27], [-8.79, 2.98, 26.18], [-6.27, 2.31, 27.51], [-8.6, 2.68, 28.47], [-1.42, 1.86, 7.73], [-3.35, 0.35, 9.04], [-1.02, 0.23, 9.92], [-1.97, 1.29, 9.02], [-14.16, 8.67, 10.11], [-2.31, 2.36, 10.28], [-4.33, 7.13, 10.62], [-5.05, 6.5, 11.95], [-2.66, 2.09, 11.79], [-1.39, 5.45, 11.8], [-3.96, 0.89, 11.72], [-3.1, 3.45, 12.52], [-0.75, 7.8, 12.73], [-3.85, 5.88, 12.81], [-1.5, 1.5, 12.74], [-2.54, 4.96, 12.84], [-0.25, 0.53, 12.93], [-1.92, 5.1, 14.32], [-4.36, 0.71, 14.32], [-4.89, 0.63, 15.84], [-2.44, 5.02, 15.84], [-1.22, 8.36, 15.91], [-3.66, 3.97, 15.91], [-2.97, 6.46, 16.35], [-0.53, 2.07, 16.35], [-3.66, 0.16, 16.79], [-1.22, 4.56, 16.79], [-2.44, 7.9, 16.86], [0.0, 3.5, 16.86], [-1.92, 7.82, 18.38], [-4.36, 3.43, 18.38], [-4.89, 3.35, 19.9], [-2.44, 7.74, 19.9], [-1.22, 2.3, 19.97], [-3.66, 6.69, 19.97], [-2.97, 0.39, 20.41], [-0.53, 4.78, 20.41], [-3.66, 2.88, 20.85], [-1.22, 7.27, 20.85], [-2.44, 1.83, 20.92], [0.0, 6.22, 20.92], [-1.92, 1.75, 22.44], [-4.36, 6.14, 22.44], [-4.13, 6.15, 24.04], [-2.26, 1.72, 24.0], [-0.18, 5.12, 24.84], [-3.8, 1.29, 24.17], [-1.86, 3.17, 24.57], [-14.13, 7.59, 24.7], [-2.6, 5.72, 24.3], [-1.37, 0.61, 24.75], [-1.69, 4.68, 25.11], [-14.48, 0.31, 25.09], [-2.06, 4.66, 26.73], [-4.51, 0.56, 26.7], [-4.71, 2.07, 27.29], [-2.68, 3.26, 27.27], [-3.9, 2.98, 26.18], [-1.39, 2.31, 27.51], [-3.71, 2.68, 28.47], [-11.19, 1.86, 7.73], [-13.12, 0.35, 9.04], [-10.79, 0.23, 9.92], [-11.75, 1.29, 9.02], [-9.27, 8.67, 10.11], [-12.08, 2.36, 10.28], [-14.1, 7.13, 10.62], [-0.16, 6.5, 11.95], [-12.43, 2.09, 11.79], [-11.16, 5.45, 11.8], [-13.74, 0.89, 11.72], [-12.88, 3.45, 12.52], [-10.52, 7.8, 12.73], [-13.62, 5.88, 12.81], [-11.27, 1.5, 12.74], [-12.31, 4.96, 12.84], [-10.02, 0.53, 12.93], [-11.69, 5.1, 14.32], [-14.13, 0.71, 14.32], [0.0, 0.63, 15.84], [-12.21, 5.02, 15.84], [-10.99, 8.36, 15.91], [-13.44, 3.97, 15.91], [-12.74, 6.46, 16.35], [-10.3, 2.07, 16.35], [-13.44, 0.16, 16.79], [-10.99, 4.56, 16.79], [-12.21, 7.9, 16.86], [-9.77, 3.5, 16.86], [-11.69, 7.82, 18.38], [-14.13, 3.43, 18.38], [0.0, 3.35, 19.9], [-12.21, 7.74, 19.9], [-10.99, 2.3, 19.97], [-13.44, 6.69, 19.97], [-12.74, 0.39, 20.41], [-10.3, 4.78, 20.41], [-13.44, 2.88, 20.85], [-10.99, 7.27, 20.85], [-12.21, 1.83, 20.92], [-9.77, 6.22, 20.92], [-11.69, 1.75, 22.44], [-14.13, 6.14, 22.44], [-13.9, 6.15, 24.04], [-12.03, 1.72, 24.0], [-9.95, 5.12, 24.84], [-13.57, 1.29, 24.17], [-11.63, 3.17, 24.57], [-9.24, 7.59, 24.7], [-12.37, 5.72, 24.3], [-11.14, 0.61, 24.75], [-11.46, 4.68, 25.11], [-9.59, 0.31, 25.09], [-11.83, 4.66, 26.73], [-14.29, 0.56, 26.7], [-14.48, 2.07, 27.29], [-12.46, 3.26, 27.27], [-13.67, 2.98, 26.18], [-11.16, 2.31, 27.51], [-13.48, 2.68, 28.47], [-13.83, 7.17, 52.75], [-0.33, 5.04, 50.74], [-0.36, 0.58, 50.81], [-12.53, 0.65, 49.31], [-1.56, 7.19, 49.21], [-13.73, 7.24, 47.74], [-13.76, 2.79, 47.75], [-0.29, 0.63, 45.51], [-0.29, 5.02, 45.51], [-1.52, 7.21, 43.24], [-12.51, 0.63, 43.24], [-13.72, 2.82, 41.72], [-13.72, 7.21, 41.72], [-11.27, 7.21, 40.2], [-0.28, 5.02, 40.2], [-12.5, 0.63, 37.93], [-1.51, 7.21, 37.93], [-13.72, 7.18, 35.68], [-10.01, 0.66, 35.66], [-0.25, 4.99, 34.09], [-0.23, 0.64, 34.21], [-12.45, 0.59, 32.68], [-12.41, 5.06, 32.59], [-13.59, 7.26, 30.69], [-10.17, 4.98, 52.75], [-11.32, 2.85, 50.74], [-11.35, 7.17, 50.81], [-8.86, 7.23, 49.31], [-12.55, 5.0, 49.21], [-10.06, 5.04, 47.74], [-10.09, 0.6, 47.75], [-11.28, 7.21, 45.51], [-11.28, 2.82, 45.51], [-12.51, 5.02, 43.24], [-8.85, 7.21, 43.24], [-10.06, 0.63, 41.72], [-10.06, 5.02, 41.72], [-7.6, 5.02, 40.2], [-11.27, 2.82, 40.2], [-8.84, 7.21, 37.93], [-12.5, 5.02, 37.93], [-10.05, 4.98, 35.68], [-6.35, 7.25, 35.66], [-11.25, 2.8, 34.09], [-11.22, 7.23, 34.21], [-8.78, 7.18, 32.68], [-8.75, 2.86, 32.59], [-9.93, 5.07, 30.69], [-6.5, 2.78, 52.75], [-7.66, 0.65, 50.74], [-7.69, 4.98, 50.81], [-5.2, 5.04, 49.31], [-8.88, 2.8, 49.21], [-6.4, 2.85, 47.74], [-6.43, 7.19, 47.75], [-7.61, 5.02, 45.51], [-7.61, 0.63, 45.51], [-8.85, 2.82, 43.24], [-5.18, 5.02, 43.24], [-6.39, 7.21, 41.72], [-6.39, 2.82, 41.72], [-3.94, 2.82, 40.2], [-7.6, 0.63, 40.2], [-5.17, 5.02, 37.93], [-8.84, 2.82, 37.93], [-6.39, 2.79, 35.68], [-2.69, 5.05, 35.66], [-7.58, 0.6, 34.09], [-7.56, 5.03, 34.21], [-5.12, 4.98, 32.68], [-5.08, 0.67, 32.59], [-6.26, 2.87, 30.69], [-2.84, 0.59, 52.75], [-3.99, 7.24, 50.74], [-4.02, 2.78, 50.81], [-1.53, 2.84, 49.31], [-5.22, 0.61, 49.21], [-2.73, 0.65, 47.74], [-2.77, 4.99, 47.75], [-3.95, 2.82, 45.51], [-3.95, 7.21, 45.51], [-5.18, 0.63, 43.24], [-1.52, 2.82, 43.24], [-2.73, 5.02, 41.72], [-2.73, 0.63, 41.72], [-0.28, 0.63, 40.2], [-3.94, 7.21, 40.2], [-1.51, 2.82, 37.93], [-5.17, 0.63, 37.93], [-2.72, 0.59, 35.68], [-13.68, 2.85, 35.66], [-3.92, 7.19, 34.09], [-3.89, 2.84, 34.21], [-1.45, 2.78, 32.68], [-1.42, 7.25, 32.59], [-2.6, 0.67, 30.69]], "relaxed_positions_A": [[-6.3, 1.86, 7.73], [-8.24, 0.35, 9.04], [-5.91, 0.23, 9.92], [-6.86, 1.29, 9.02], [-4.39, 8.67, 10.11], [-7.19, 2.36, 10.28], [-9.21, 7.13, 10.62], [-9.93, 6.5, 11.95], [-7.55, 2.09, 11.79], [-6.27, 5.45, 11.8], [-8.85, 0.89, 11.72], [-7.99, 3.45, 12.52], [-5.64, 7.8, 12.73], [-8.73, 5.88, 12.81], [-6.38, 1.5, 12.74], [-7.43, 4.96, 12.84], [-5.13, 0.53, 12.93], [-6.8, 5.1, 14.32], [-9.24, 0.71, 14.32], [-9.77, 0.63, 15.84], [-7.33, 5.02, 15.84], [-6.11, 8.36, 15.91], [-8.55, 3.97, 15.91], [-7.86, 6.46, 16.35], [-5.41, 2.07, 16.35], [-8.55, 0.16, 16.79], [-6.11, 4.56, 16.79], [-7.33, 7.9, 16.86], [-4.89, 3.5, 16.86], [-6.8, 7.82, 18.38], [-9.24, 3.43, 18.38], [-9.77, 3.35, 19.9], [-7.33, 7.74, 19.9], [-6.11, 2.3, 19.97], [-8.55, 6.69, 19.97], [-7.86, 0.39, 20.41], [-5.41, 4.78, 20.41], [-8.55, 2.88, 20.85], [-6.11, 7.27, 20.85], [-7.33, 1.83, 20.92], [-4.89, 6.22, 20.92], [-6.8, 1.75, 22.44], [-9.24, 6.14, 22.44], [-9.02, 6.14, 24.04], [-7.14, 1.71, 24.0], [-5.06, 5.11, 24.83], [-8.68, 1.27, 24.17], [-6.73, 3.15, 24.59], [-4.33, 7.58, 24.71], [-7.49, 5.7, 24.27], [-6.25, 0.58, 24.74], [-6.57, 4.67, 25.09], [-4.7, 0.29, 25.08], [-6.95, 4.67, 26.7], [-9.4, 0.55, 26.71], [-9.6, 2.06, 27.3], [-7.58, 3.27, 27.24], [-8.8, 2.96, 26.17], [-6.29, 2.32, 27.49], [-8.6, 2.72, 28.47], [-1.42, 1.86, 7.73], [-3.35, 0.35, 9.04], [-1.02, 0.23, 9.92], [-1.97, 1.29, 9.02], [-14.16, 8.67, 10.11], [-2.31, 2.36, 10.28], [-4.33, 7.13, 10.62], [-5.05, 6.5, 11.95], [-2.66, 2.09, 11.79], [-1.39, 5.45, 11.8], [-3.96, 0.89, 11.72], [-3.1, 3.45, 12.52], [-0.75, 7.8, 12.73], [-3.85, 5.88, 12.81], [-1.5, 1.5, 12.74], [-2.54, 4.96, 12.84], [-0.25, 0.53, 12.93], [-1.92, 5.1, 14.32], [-4.36, 0.71, 14.32], [-4.89, 0.63, 15.84], [-2.44, 5.02, 15.84], [-1.22, 8.36, 15.91], [-3.66, 3.97, 15.91], [-2.97, 6.46, 16.35], [-0.53, 2.07, 16.35], [-3.66, 0.16, 16.79], [-1.22, 4.56, 16.79], [-2.44, 7.9, 16.86], [0.0, 3.5, 16.86], [-1.92, 7.82, 18.38], [-4.36, 3.43, 18.38], [-4.89, 3.35, 19.9], [-2.44, 7.74, 19.9], [-1.22, 2.3, 19.97], [-3.66, 6.69, 19.97], [-2.97, 0.39, 20.41], [-0.53, 4.78, 20.41], [-3.66, 2.88, 20.85], [-1.22, 7.27, 20.85], [-2.44, 1.83, 20.92], [0.0, 6.22, 20.92], [-1.92, 1.75, 22.44], [-4.36, 6.14, 22.44], [-4.12, 6.14, 24.03], [-2.25, 1.71, 24.0], [-0.18, 5.12, 24.84], [-3.8, 1.29, 24.18], [-1.84, 3.15, 24.59], [-14.11, 7.58, 24.72], [-2.6, 5.69, 24.29], [-1.37, 0.58, 24.74], [-1.68, 4.66, 25.12], [-14.48, 0.3, 25.09], [-2.04, 4.65, 26.74], [-4.52, 0.56, 26.69], [-4.72, 2.06, 27.27], [-2.69, 3.26, 27.3], [-3.9, 2.99, 26.2], [-1.41, 2.29, 27.53], [-3.73, 2.64, 28.48], [-11.19, 1.86, 7.73], [-13.12, 0.35, 9.04], [-10.79, 0.23, 9.92], [-11.75, 1.29, 9.02], [-9.27, 8.67, 10.11], [-12.08, 2.36, 10.28], [-14.1, 7.13, 10.62], [-0.16, 6.5, 11.95], [-12.43, 2.09, 11.79], [-11.16, 5.45, 11.8], [-13.74, 0.89, 11.72], [-12.88, 3.45, 12.52], [-10.52, 7.8, 12.73], [-13.62, 5.88, 12.81], [-11.27, 1.5, 12.74], [-12.31, 4.96, 12.84], [-10.02, 0.53, 12.93], [-11.69, 5.1, 14.32], [-14.13, 0.71, 14.32], [0.0, 0.63, 15.84], [-12.21, 5.02, 15.84], [-10.99, 8.36, 15.91], [-13.44, 3.97, 15.91], [-12.74, 6.46, 16.35], [-10.3, 2.07, 16.35], [-13.44, 0.16, 16.79], [-10.99, 4.56, 16.79], [-12.21, 7.9, 16.86], [-9.77, 3.5, 16.86], [-11.69, 7.82, 18.38], [-14.13, 3.43, 18.38], [0.0, 3.35, 19.9], [-12.21, 7.74, 19.9], [-10.99, 2.3, 19.97], [-13.44, 6.69, 19.97], [-12.74, 0.39, 20.41], [-10.3, 4.78, 20.41], [-13.44, 2.88, 20.85], [-10.99, 7.27, 20.85], [-12.21, 1.83, 20.92], [-9.77, 6.22, 20.92], [-11.69, 1.75, 22.44], [-14.13, 6.14, 22.44], [-13.9, 6.14, 24.04], [-12.02, 1.71, 24.0], [-9.95, 5.12, 24.84], [-13.56, 1.27, 24.18], [-11.62, 3.16, 24.59], [-9.22, 7.57, 24.72], [-12.37, 5.69, 24.29], [-11.13, 0.59, 24.75], [-11.46, 4.67, 25.12], [-9.58, 0.3, 25.1], [-11.83, 4.65, 26.74], [-14.31, 0.55, 26.71], [-14.49, 2.07, 27.3], [-12.47, 3.25, 27.29], [-13.69, 2.98, 26.19], [-11.16, 2.31, 27.51], [-13.49, 2.66, 28.48], [-13.84, 7.17, 52.75], [-0.33, 5.04, 50.74], [-0.36, 0.58, 50.8], [-12.53, 0.64, 49.31], [-1.56, 7.19, 49.2], [-13.73, 7.24, 47.73], [-13.76, 2.79, 47.74], [-0.29, 0.62, 45.51], [-0.29, 5.01, 45.51], [-1.52, 7.21, 43.24], [-12.51, 0.62, 43.24], [-13.73, 2.82, 41.71], [-13.73, 7.21, 41.71], [-11.27, 7.21, 40.19], [-0.28, 5.01, 40.19], [-12.51, 0.62, 37.92], [-1.51, 7.21, 37.92], [-13.71, 7.17, 35.65], [-10.02, 0.65, 35.64], [-0.25, 4.99, 34.05], [-0.23, 0.64, 34.18], [-12.44, 0.6, 32.66], [-12.4, 5.07, 32.54], [-13.57, 7.31, 30.63], [-10.17, 4.97, 52.75], [-11.33, 2.84, 50.74], [-11.36, 7.17, 50.8], [-8.87, 7.23, 49.31], [-12.55, 4.99, 49.2], [-10.07, 5.04, 47.73], [-10.1, 0.6, 47.74], [-11.28, 7.21, 45.51], [-11.28, 2.82, 45.51], [-12.51, 5.01, 43.24], [-8.85, 7.21, 43.24], [-10.06, 0.62, 41.71], [-10.06, 5.01, 41.71], [-7.61, 5.01, 40.19], [-11.27, 2.82, 40.19], [-8.84, 7.21, 37.92], [-12.51, 5.01, 37.92], [-10.06, 4.98, 35.66], [-6.35, 7.24, 35.65], [-11.25, 2.8, 34.07], [-11.22, 7.23, 34.18], [-8.78, 7.17, 32.66], [-8.75, 2.86, 32.6], [-9.88, 5.04, 30.66], [-6.51, 2.78, 52.75], [-7.66, 0.65, 50.74], [-7.69, 4.97, 50.8], [-5.2, 5.03, 49.31], [-8.89, 2.8, 49.2], [-6.4, 2.84, 47.73], [-6.44, 7.18, 47.74], [-7.62, 5.01, 45.51], [-7.62, 0.62, 45.51], [-8.85, 2.82, 43.24], [-5.19, 5.01, 43.24], [-6.4, 7.21, 41.71], [-6.4, 2.82, 41.71], [-3.95, 2.82, 40.19], [-7.61, 0.62, 40.19], [-5.18, 5.01, 37.92], [-8.84, 2.82, 37.92], [-6.38, 2.78, 35.67], [-2.68, 5.05, 35.64], [-7.58, 0.6, 34.09], [-7.55, 5.03, 34.2], [-5.12, 4.98, 32.66], [-5.08, 0.65, 32.58], [-6.27, 2.84, 30.71], [-2.85, 0.58, 52.75], [-4.0, 7.24, 50.74], [-4.03, 2.78, 50.8], [-1.54, 2.84, 49.31], [-5.23, 0.6, 49.2], [-2.74, 0.65, 47.73], [-2.77, 4.99, 47.74], [-3.96, 2.82, 45.51], [-3.96, 7.21, 45.51], [-5.19, 0.62, 43.24], [-1.52, 2.82, 43.24], [-2.73, 5.01, 41.71], [-2.73, 0.62, 41.71], [-0.28, 0.62, 40.19], [-3.95, 7.21, 40.19], [-1.51, 2.82, 37.92], [-5.18, 0.62, 37.92], [-2.72, 0.59, 35.66], [-13.68, 2.86, 35.64], [-3.91, 7.18, 34.07], [-3.89, 2.83, 34.19], [-1.46, 2.77, 32.65], [-1.41, 7.25, 32.56], [-2.61, 0.68, 30.64]], "largest_force_eV_per_A": 0.043}, "notes_on_the_results": {"warnings": ["Alone, the slab of SiO₂ has states deep in its gap, as a face that isn't fully reconstructed does. Its bare levels, the dipole and the work may therefore be far from a real surface's, and so may the line-up where the crystals hardly bond.", "RbLaS₂'s bare levels, and so the dipole, are those of its partly filled plane, and may be far from a real surface's. So may the line-up, where the crystals hardly bond.", "The joined cell has rearranged, moving an atom of O in SiO₂ by 3.2 Å, and another search could end elsewhere.", "Alone, the slab of SiO₂ has rearranged, moving an atom of O by 3.2 Å, much as in the joined cell. Its bare levels are that slab's, and the work is measured against it.", "The comparison with measurements had each search's own bare slabs and joined cell, so it doesn't test a work that is found this way."]}, "run_times": ["structure search with the learned potential PET-MAD and D3 (276 atoms): 1,776 s on 16 vCPUs (AMD EPYC).", "r²SCAN+rVV10 potentials and edges of a bulk crystal in our DFT code, 2 runs (4 to 6 atoms): 6 s each on 16 vCPUs (AMD EPYC).", "HSE06 band edges of a bulk crystal in our DFT code, 2 runs (4 to 6 atoms): 8 to 11 s each on 16 vCPUs (AMD EPYC).", "r²SCAN+rVV10 relaxation of a slab in our DFT code, 5 runs (96 to 276 atoms): 221 to 2,851 s each on 16 vCPUs (AMD EPYC, Intel Xeon).", "r²SCAN+rVV10 single point of a slab in our DFT code, 2 runs (276 atoms): 369 to 516 s each on 60 vCPUs (AMD EPYC, Intel Xeon).", "r²SCAN+rVV10 single point of a slab in our DFT code, 3 runs (96 to 180 atoms): 191 to 312 s each on 16 vCPUs (AMD EPYC, Intel Xeon).", "r²SCAN+rVV10 single point of the table's slab in our DFT code (180 atoms): 146 s on 16 vCPUs (Intel Xeon).", "r²SCAN+rVV10 single point of a slab in our DFT code, 2 runs (276 atoms): 691 to 701 s each on 32 vCPUs (Intel Xeon).", "r²SCAN+rVV10 single point of a slab in our DFT code, 2 runs (96 to 180 atoms): 55 to 93 s each on 16 vCPUs (AMD EPYC).", "potentials and band edges of a bulk crystal in our DFT code, in r²SCAN+rVV10, 2 runs (4 to 6 atoms): 9 to 10 s each on 16 vCPUs (AMD EPYC, Intel Xeon).", "search of a film's placings with the learned potential PET-MAD and D3 (276 atoms): 102 s on 16 vCPUs (AMD EPYC).", "r²SCAN+rVV10 relaxation of a slab in our DFT code (276 atoms): 383 s on 32 vCPUs (Intel Xeon).", "HSE06 band edges of SiO₂, at listed points and over the zone, in our DFT code (6 atoms): 9 s on 16 vCPUs (AMD EPYC).", "HSE06 band edges of RbLaS₂, at listed points and over the zone, in our DFT code (4 atoms): 11 s on 16 vCPUs (AMD EPYC)."]}